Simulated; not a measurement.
{"series": "Thermal ALD on CoAl(110) from CoH(PF3)4", "what_changes": "the co-reactant", "about": "These values are gathered from the members' own records, and the series may have further members that aren't given here. A pair of members is compared in the methods that have both. The methods disagree on it if two put it in opposite orders, each by more than any stated margin, and it's otherwise too close to tell if one is within that margin. Signs are counted likewise. A percentage is null where the mean size is within the margin. Agreement between methods doesn't show that they're right.", "quantities": [{"quantity": "the width of the film's window of self-limited growth up to 400 °C, in K (25 for each temperature in it)", "methods_and_checks": ["Our own mean-field simulations of thermal ALD on one face of the film, every 25 °C from 50 to 650 °C, with rate constants from plane-wave DFT: rev-vdW-DF2's structures and vibrations, and each functional's single points. Doses are 10 Pa of the precursor for 2 s and 100 Pa of each co-reactant for 10 s. optB88-vdW is close kin to rev-vdW-DF2, and RPBE has no dispersion, which can give a molecule a false barrier to landing. The model has only the film's own surface and buries free carbon only where a quantity says so, so it can miss the decomposition that ends a real window. It assumes that by-products never return, so that an uphill cycle can run, that a dose of Si or B limits itself, and that just one layer of a compound film can react in a cycle, and mixes freely. It also assumes that H and a co-reactant's own species don't crowd the precursor's, though in DFT's layers they do. Many windows rest on that, so a note gives rev-vdW-DF2's value with shared crowding where it differs. Each cycle has its own list of steps, whose choice can change a carbon-bearing precursor's growth hundreds of times, and decide whether there is any. A full layer can jam, since a step's products need their whole size in it, which can give a false lack of growth. Growth can be very sensitive to those sizes: making one residue 7% smaller cut one cycle's a hundredfold, and giving fragments that differ only in H their own sizes, in place of one, moved some onsets by over 200 K, in several functionals alike. Growth counts as the film's where it's near its composition, the precursor doesn't go on depositing with its residues, and no one foreign solid stays favoured, with over one atom a nm² of its foreign elements on the face, through all the doses (in unlimited growth, the precursor's) of the last cycle, or of most of the last ones where they swing. One usually is after some dose, so a real film may be impure. Growth doesn't count as self-limited where a longer dose of the precursor, or of a co-reactant with Al or Zn, was found to raise the deposit steeply, to several layers. All four functionals put every checked deposition from a halide, a carbonyl or RuO4 too far uphill, by about half of its enthalpy's mean size, so a lack of growth, or etching, may be false even where they agree. This model missed our pass mark against published processes (70% of each outcome right, and temperatures within 50 K, better than guessing their median and 75% in order). So did an earlier version, whose cases guided its changes. It ran at its own doses, on flat faces, and is fitted to no case, but wasn't built blind to any. Growth counted, self-limited or not, at any temperature that the paper tried, unless one foreign solid stayed favoured. The figures are rev-vdW-DF2's. Its new cases are too few for a pass. Of 6 processes that grew the metal, it grew it in 3, but all of those are just old cases with one more dose. In 6 that grew an oxide or a nitride, it grew no metal, but nothing else either. For 7 precursors, its temperatures of decomposition were a mean 219 K from the published ones (42% of the absolute temperature; +162 K with its sign), or 120 K (23%; +40 K) if their carbon can become graphite, against 85 K for guessing their median. Many of the published ones are only upper bounds, and one is disputed. On the old cases, which are no test of the changes, it grew the metal in 19 of the 24 that did (RPBE in 4, and rev-vdW-DF2 in 2 if every adsorbate crowds every other), and wrongly in 3 of the 11 that didn't. It was off by 78 K (16%; +58 K) in 18 lowest reported temperatures of growth, against 47 K for guessing, and by 267 K (50%; +255 K) in 8 of decomposition, or 126 K (24%; +37 K) with graphite, against 86 K. Temperatures outside 50 to 650 °C count as those ends, and without graphite 9 of the 15 precursors didn't decompose below 650 °C. Most of the processes that grew the metal burn the ligands of Ru, Rh or Ir, and none confirms the model's growth from a chloride, or of a silicide or an aluminide. The model also missed our pass mark on published processes for Co, Cu, Ni, Pt, W and four nitrides, with no silicide or aluminide among them. They were listed beforehand, but the model was then changed after runs on closely related cycles, and a few weren't calculated. In rev-vdW-DF2 it grew the metal in 13 of 15 that did (7 if every adsorbate crowds every other, and 4 in RPBE), though two of those were only a Cu precursor's own decomposition. The count stayed at 13 until more of nitrogen's steps were added, which made it 14, but that came after these results had been seen, so the gain is no test. It grew the metal in just 2 of 12 more that had been set aside as poorer tests. It grew a conducting nitride in 2 of 10 that did, and only from 450 °C. Of 28 that gave an oxide, another nitride or nothing, it wrongly grew the conductor in 11 (4 with that crowding), and nothing in 14. With O₂ or O₃ as the only co-reactant, all 12 processes of Co, Cu, Ni and W really gave oxides, but it gave the metal in 7. It was off by a mean 122 K (23% of the absolute temperature; +89 K with its sign) in 11 lowest reported temperatures of growth, most of all on the nitrides, against 79 K for guessing their median. In 11 temperatures of decomposition, many only bounds and none on Cu or Ni, it was off by 264 K (51%; +264 K), or 135 K (26%; +84 K) with graphite, against 66 K. Those figures count as 650 °C the 2 that didn't grow below that, and the 7 that didn't decompose (1 with graphite)."], "members": [{"member": "Al(C2H5)3", "note": "Any metal from the precursor by itself grows at this compound face's rates, though it would soon cover the face, so such growth may be false. AlF leaves as fast as its vapour pressure in the model allows at 275 °C in rev-vdW-DF2; 250 °C in optB88-vdW. That rate is an upper bound, and the pressure can be several powers of ten off, so any etching, onset or end of growth there is unsure.", "rev-vdW-DF2": 0.0, "r²SCAN+rVV10": 0.0, "optB88-vdW": 0.0, "RPBE": 0.0}, {"member": "Al(CH3)2Cl and then H2", "note": "Any metal from the precursor by itself grows at this compound face's rates, though it would soon cover the face, so such growth may be false. AlF leaves as fast as its vapour pressure in the model allows at 275 °C in rev-vdW-DF2; 425 °C in r²SCAN+rVV10. That rate is an upper bound, and the pressure can be several powers of ten off, so any etching, onset or end of growth there is unsure.", "rev-vdW-DF2": 0.0, "r²SCAN+rVV10": 0.0, "optB88-vdW": 0.0, "RPBE": 0.0}, {"member": "Al(CH3)3", "note": "Any metal from the precursor by itself grows at this compound face's rates, though it would soon cover the face, so such growth may be false. AlF leaves as fast as its vapour pressure in the model allows at 275 °C in rev-vdW-DF2; 250 °C in optB88-vdW. That rate is an upper bound, and the pressure can be several powers of ten off, so any etching, onset or end of growth there is unsure.", "rev-vdW-DF2": 0.0, "r²SCAN+rVV10": 0.0, "optB88-vdW": 0.0, "RPBE": 0.0}, {"member": "Al(CH3)3 and then H2", "note": "Any metal from the precursor by itself grows at this compound face's rates, though it would soon cover the face, so such growth may be false. AlF leaves as fast as its vapour pressure in the model allows at 275 °C in rev-vdW-DF2. That rate is an upper bound, and the pressure can be several powers of ten off, so any etching, onset or end of growth there is unsure.", "rev-vdW-DF2": 0.0, "r²SCAN+rVV10": 0.0, "optB88-vdW": 0.0, "RPBE": 0.0}, {"member": "Al(CH3CH(CH2)CH3)3", "note": "Any metal from the precursor by itself grows at this compound face's rates, though it would soon cover the face, so such growth may be false. AlF leaves as fast as its vapour pressure in the model allows at 275 °C in rev-vdW-DF2; 250 °C in optB88-vdW. That rate is an upper bound, and the pressure can be several powers of ten off, so any etching, onset or end of growth there is unsure.", "rev-vdW-DF2": 0.0, "r²SCAN+rVV10": 0.0, "optB88-vdW": 0.0, "RPBE": 0.0}, {"member": "Al(N(CH3)2)3 and then H2", "note": "Any metal from the precursor by itself grows at this compound face's rates, though it would soon cover the face, so such growth may be false. AlF leaves as fast as its vapour pressure in the model allows at 275 °C in rev-vdW-DF2. That rate is an upper bound, and the pressure can be several powers of ten off, so any etching, onset or end of growth there is unsure.", "rev-vdW-DF2": 0.0, "r²SCAN+rVV10": 0.0, "optB88-vdW": 0.0, "RPBE": 0.0}, {"member": "AlCl3 and then H2", "note": "Any metal from the precursor by itself grows at this compound face's rates, though it would soon cover the face, so such growth may be false. AlCl2F or AlF leaves as fast as its vapour pressure in the model allows at 275 °C in rev-vdW-DF2; 175 °C in r²SCAN+rVV10; 150 °C in optB88-vdW. That rate is an upper bound, and the pressure can be several powers of ten off, so any etching, onset or end of growth there is unsure.", "rev-vdW-DF2": 0.0, "r²SCAN+rVV10": 0.0, "optB88-vdW": 0.0, "RPBE": 0.0}, {"member": "AlH(CH3)2", "note": "Any metal from the precursor by itself grows at this compound face's rates, though it would soon cover the face, so such growth may be false. AlF leaves as fast as its vapour pressure in the model allows at 275 °C in rev-vdW-DF2. That rate is an upper bound, and the pressure can be several powers of ten off, so any etching, onset or end of growth there is unsure.", "rev-vdW-DF2": 0.0, "r²SCAN+rVV10": 0.0, "optB88-vdW": 0.0, "RPBE": 0.0}, {"member": "AlH3(N(CH3)3)", "note": "Any metal from the precursor by itself grows at this compound face's rates, though it would soon cover the face, so such growth may be false. AlF leaves as fast as its vapour pressure in the model allows at 275 °C in rev-vdW-DF2; 425 °C in r²SCAN+rVV10. That rate is an upper bound, and the pressure can be several powers of ten off, so any etching, onset or end of growth there is unsure.", "rev-vdW-DF2": 0.0, "r²SCAN+rVV10": 0.0, "optB88-vdW": 0.0, "RPBE": 0.0}, {"member": "AlI3 and then H2", "note": "Any metal from the precursor by itself grows at this compound face's rates, though it would soon cover the face, so such growth may be false. AlF leaves as fast as its vapour pressure in the model allows at 275 °C in rev-vdW-DF2. That rate is an upper bound, and the pressure can be several powers of ten off, so any etching, onset or end of growth there is unsure.", "rev-vdW-DF2": 0.0, "r²SCAN+rVV10": 0.0, "optB88-vdW": 0.0, "RPBE": 0.0}], "agreement": {"margin": 25.0, "all methods but RPBE": {"on_each_member's_sign": {"agree": 0, "disagree": 0, "too_close_to_tell": 10}, "on_each_pair's_order": {"agree": 0, "disagree": 0, "too_close_to_tell": 45}}, "all methods": {"on_each_member's_sign": {"agree": 0, "disagree": 0, "too_close_to_tell": 10}, "on_each_pair's_order": {"agree": 0, "disagree": 0, "too_close_to_tell": 45}}, "r²SCAN+rVV10 against rev-vdW-DF2": {"on_each_member's_sign": {"agree": 0, "disagree": 0, "too_close_to_tell": 10}, "on_each_pair's_order": {"agree": 0, "disagree": 0, "too_close_to_tell": 45}, "mean_difference": 0.0, "mean_absolute_difference_as_percent_of_the_mean_size": null, "mean_absolute_difference_in_changes_between_members_as_percent_of_their_mean_size": null}, "optB88-vdW against rev-vdW-DF2": {"on_each_member's_sign": {"agree": 0, "disagree": 0, "too_close_to_tell": 10}, "on_each_pair's_order": {"agree": 0, "disagree": 0, "too_close_to_tell": 45}, "mean_difference": 0.0, "mean_absolute_difference_as_percent_of_the_mean_size": null, "mean_absolute_difference_in_changes_between_members_as_percent_of_their_mean_size": null}, "RPBE against rev-vdW-DF2": {"on_each_member's_sign": {"agree": 0, "disagree": 0, "too_close_to_tell": 10}, "on_each_pair's_order": {"agree": 0, "disagree": 0, "too_close_to_tell": 45}, "mean_difference": 0.0, "mean_absolute_difference_as_percent_of_the_mean_size": null, "mean_absolute_difference_in_changes_between_members_as_percent_of_their_mean_size": null}}}]}